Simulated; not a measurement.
{"formula": "LaAu4GaAl8", "space_group": "I4/mmm", "property": "plasma frequency and Fermi velocity", "method": {"name": "r²SCAN", "program": "The DFT code and BoltzTraP2 26.3.1", "known_error": "In our tests on 28 metals, its plasma frequencies missed the measured ones by 13% in the median and were mostly too high, most of all in the magnets Fe and FeSn, at 1.7 and 2.6 times the measured."}, "notes": ["BoltzTraP2 interpolated the bands from 5152 irreducible k-points. The sums over the Fermi surface are at 300 K, without spin–orbit coupling. The plasma frequency is Drude's, unscreened. All electrons are taken to have one mean free path λ, which isn't calculated. Correlations that make electrons heavier are left out."], "structure": {"cell": {"a": 6.071, "c": 28.763}, "sites": [["La", "4d", 0, 0.5, 0.25], ["Au", "2a", 0, 0, 0], ["Au", "2b", 0, 0, 0.5], ["Au", "4e", 0, 0, 0.2044], ["Au", "8g", 0, 0.5, 0.1032], ["Ga", "4e", 0, 0, 0.2931], ["Al", "16m", 0.2509, 0.2509, 0.3458], ["Al", "16m", 0.2496, 0.2496, 0.4483]], "relaxed_in": "r²SCAN", "starting_structure": "a guess, made by putting other elements into another crystal's structure, and relaxing or resizing it with learned potentials"}, "values": {"plasma_frequency_eV": 4.59, "rms_fermi_velocity_1e5_m_per_s": 7.4, "resistivity_times_mean_free_path_1e-16_ohm_m2": 19.1, "lowest_plasma_frequency_eV": 3.07, "highest_plasma_frequency_eV": 5.19, "resistivity_times_mean_free_path_along_best_axis_1e-16_ohm_m2": 15.4, "resistivity_times_mean_free_path_along_worst_axis_1e-16_ohm_m2": 36.5}, "ground_state": {"method": "r²SCAN", "program": "dft", "energy_above_hull_meV_per_atom": 0, "magnetic_order": "none"}, "notes_on_the_results": {"notes": ["The plasma frequency is 5.19 eV in the ab plane and 3.07 along c, with a root mean square of 4.59. On their own k-mesh, these sums have 0.28 states per eV and atom at the Fermi level.", "The resistivity times λ is 15.4 × 10⁻¹⁶ Ω m² in the ab plane and 36.5 along c, with a harmonic mean of 19.1."]}, "run_times": {"this_property": ["r²SCAN single point with band energies, 20 runs (28 atoms, 100 k-points): from 13 s (bands at 22 k-points) to 3.8 min (bands at 320 k-points) on 16 vCPUs, summing to 35 min.", "BoltzTraP2, band interpolation and Boltzmann transport, 6 runs (28 atoms): from 4 s (11 bands, 22 irreducible k-points) to 33 s (12 bands, 1,872 irreducible k-points) on 4 vCPUs (AMD EPYC), summing to 65 s.", "BoltzTraP2, band interpolation and Boltzmann transport (28 atoms, 12 bands, 5,152 irreducible k-points): 2.4 min on 32 vCPUs (Intel Xeon).", "Together these used 11 vCPU-hours."]}}